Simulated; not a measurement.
{"series": "Single impacts of Ar on β-Si₃N₄(0001) with 6.0 OH and 6.0 NH per nm², along the normal, aimed at a point 0.1 Å from the highest Si atom", "what_changes": "the impact's energy", "about": "These values are gathered from the members' own records, and the series may have further members that aren't given here. A pair of members is compared in the methods that have both. The methods disagree on it if two put it in opposite orders, each by more than any stated margin, and it's otherwise too close to tell if one is within that margin. Signs are counted likewise. A percentage is null where the mean size is within the margin. Agreement between methods doesn't show that they're right.", "quantities": [{"quantity": "the share of its energy that the projectile takes away, in %", "methods_and_checks": ["Each value is from one trajectory of a neutral atom into a slab at rest, by Born–Oppenheimer dynamics in VASP in the functional that is named. It hasn't been checked against measurements. The periodic cells are small, which can change what leaves and the damage. Such cells were tested against much larger ones with Ar, on a learned potential. Where either cell lost an atom off its top, both lost as many in about 70%. The counts of broken bonds differed by 28% of their mean. Bonds are judged by distance."], "members": [{"member": "25 eV", "note": "In r²SCAN: The Ar is reflected, and keeps 4.60 eV (18.4% of its energy). Nothing else leaves within 204 fs. No bond is left broken or new. Its own record lists a doubt.", "r²SCAN": 18.4}, {"member": "50 eV", "note": "In r²SCAN: The Ar is reflected, and keeps 3.64 eV (7.3% of its energy). Knocked off the top: H₂O. Once relaxed, atoms of the slab that have moved by over 1 Å: 1 H (it began 1.1 Å above the host's top). The furthest move is 1.75 Å. Bonds between its remaining atoms that are broken: none. New ones: none.", "r²SCAN": 7.3}]}, {"quantity": "the projectile's greatest depth beneath the host's highest atom, in Å", "methods_and_checks": ["Each value is from one trajectory of a neutral atom into a slab at rest, by Born–Oppenheimer dynamics in VASP in the functional that is named. It hasn't been checked against measurements."], "members": [{"member": "25 eV", "note": "Its own record lists a doubt.", "r²SCAN": -1.21}, {"member": "50 eV", "r²SCAN": -0.91}]}, {"quantity": "the greatest kinetic energy of any of the slab's atoms, in eV", "methods_and_checks": ["Each value is from one trajectory of a neutral atom into a slab at rest, by Born–Oppenheimer dynamics in VASP in the functional that is named. It hasn't been checked against measurements."], "members": [{"member": "25 eV", "note": "Its own record lists a doubt.", "r²SCAN": 7.26}, {"member": "50 eV", "r²SCAN": 12.95}]}, {"quantity": "the potential energy at the step with the greatest force on the projectile, in eV", "methods_and_checks": ["Single points in VASP on structures from one r²SCAN trajectory for each member, counted from the slab at rest and the projectile far away. All the methods share those structures, and what an impact leaves is partly chance, so their agreement doesn't make a jump between members a trend. No such energy has been checked against a measurement."], "members": [{"member": "25 eV", "note": "Its own record lists a doubt.", "r²SCAN": 6.16, "r²SCAN+rVV10": 6.02, "PBEsol": 5.75, "RPBE": 6.52}, {"member": "50 eV", "r²SCAN": 21.67, "r²SCAN+rVV10": 21.47, "PBEsol": 20.56, "RPBE": 22.36}], "agreement": {"margin": 0.2, "all methods": {"on_each_member's_sign": {"agree": 2, "disagree": 0}, "on_each_pair's_order": {"agree": 1, "disagree": 0}}, "r²SCAN+rVV10 against r²SCAN": {"on_each_member's_sign": {"agree": 2, "disagree": 0}, "on_each_pair's_order": {"agree": 1, "disagree": 0}, "mean_difference": -0.17, "mean_absolute_difference_as_percent_of_the_mean_size": 1.2, "mean_absolute_difference_in_changes_between_members_as_percent_of_their_mean_size": 0.4}, "PBEsol against r²SCAN": {"on_each_member's_sign": {"agree": 2, "disagree": 0}, "on_each_pair's_order": {"agree": 1, "disagree": 0}, "mean_difference": -0.76, "mean_absolute_difference_as_percent_of_the_mean_size": 5.5, "mean_absolute_difference_in_changes_between_members_as_percent_of_their_mean_size": 4.5}, "RPBE against r²SCAN": {"on_each_member's_sign": {"agree": 2, "disagree": 0}, "on_each_pair's_order": {"agree": 1, "disagree": 0}, "mean_difference": 0.525, "mean_absolute_difference_as_percent_of_the_mean_size": 3.8, "mean_absolute_difference_in_changes_between_members_as_percent_of_their_mean_size": 2.1}}}]}